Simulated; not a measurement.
{"formula": "FrAtCl4", "space_group": "C2/c", "property": "orbital make-up of the electronic states", "method": {"name": "r²SCAN+rVV10, with Löwdin's projections of the states", "program": "our DFT code", "known_error": "In our tests on 61 crystals, our DFT code and VASP agreed within 0.05 eV on a centre and 1 point on a share nine times in ten, but another choice of orbitals often changes a share by 10 to 60% of itself, and typically moves a centre by 0.1 eV, or by 0.3 for an early metal's d and 0.7 for a metal's p."}, "notes": ["Our DFT code projects the states on free atoms' orbitals, made orthogonal by Löwdin's method, and our own script averages over energy, so counts and shares are approximate.", "A shell's centre is the mean energy of the middle 80% of its filled states, over all its element's atoms, and its marks are the means around their 10% and 90% points. Its count includes its share of the bonds, so a formally empty shell has one too.", "Energies are from the valence-band top, and states are counted down to −17 eV. A shell may have gaps between its marks, so its centre is a mean and needn't be a level. Weight in a distant band can pull a mark far out, and the centre too.", "The shares of the highest filled and the lowest empty state are means over any states that are degenerate with them. Those within 0.3 eV can differ, since a flatter band nearby can outweigh that state.", "The rest of the states lies in shells that aren't named, such as most elements' outer s, or in no orbital, as between the atoms. Most metals' empty p shells aren't projected on, so their neighbours' counts and shares take in part of that weight.", "These states are calculated without spin–orbit coupling, which would split At 6p.", "The remaining notes are on the crystal's structure and ground state.", "Nearly all the compounds of At and Fr from which the hull is built are copies of like elements' compounds, so a missing competing phase is likelier than usual.", "Spin–orbit coupling, left out unless a result names it, is strong in At. In our r²SCAN tests it raised four astatides' formation energies by 0.2 eV per At atom, lowered KAtF₄'s by as much, and narrowed the astatides' gaps by up to 0.9 eV.", "The gap of a halide in r²SCAN+rVV10 is typically 25 to 35% too narrow, by our tests."], "values": {"filled_shells": {"At 6p": {"electrons_per_atom": 3.8, "centre_eV": null, "lower_mark_eV": null, "upper_mark_eV": -0.2}, "Cl 3p": {"electrons_per_atom": 5.5, "centre_eV": -1.91, "lower_mark_eV": -4.3, "upper_mark_eV": -1.0}}, "shares_within_0.3_eV_of_the_valence_band_top_percent": {"Cl 3p": 53, "At 6p": 46, "the rest": 1}, "shares_within_0.3_eV_of_the_conduction_band_bottom_percent": {"At 6p": 51, "Cl 3p": 42, "the rest": 7}, "shares_of_the_highest_filled_state_percent": {"Cl 3p": 52, "At 6p": 47, "the rest": 1}, "shares_of_the_lowest_empty_state_percent": {"At 6p": 52, "Cl 3p": 41, "the rest": 7}}, "structure": {"cell": {"a": 12.835, "b": 5.952, "c": 10.882, "beta": 96.54}, "sites": [["Fr", "4e", 0, 0.2507, 0.25], ["At", "4c", 0.25, 0.25, 0], ["Cl", "8f", 0.0517, 0.2471, 0.9258], ["Cl", "8f", 0.223, 0.0838, 0.646]], "relaxed_in": "r²SCAN+rVV10", "starting_structure": "a guess, made by putting other elements into another crystal's structure, with its cell estimated from like compounds, by learned potentials and a fit to DFT's volumes"}, "ground_state": {"method": "r²SCAN+rVV10", "program": "our DFT code", "energy_above_hull_meV_per_atom": 0, "magnetic_order": "none"}, "notes_on_the_results": {"notes": ["Part of At 6p lies far down, among the s bands, which pull its lower mark down to −8.7 eV, and can pull its centre too, which comes out at −3.38 eV, so neither is given as a value."]}, "run_times": {"this_property": ["Our DFT code, r²SCAN+rVV10 single point with density of states (12 atoms, 75 k-points, 605-point k-mesh for the density of states): 22 s on 16 vCPUs (AMD EPYC)."]}}